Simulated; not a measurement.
{"material": "R-3 TiNb₃O₆(10-11) on F-43m GaP(110)", "family": "junctions of semiconductors and insulators", "design": {"substrate": "GaP", "film": "TiNb3O6", "fit": 1}, "method": "One abrupt interface between two stoichiometric slabs in vacuum, at 0 K, with the film strained to the substrate. Indices are on the axes of each space group's standard setting. Each crystal was relaxed beforehand in r²SCAN+rVV10 in VASP. The learned potential PET-MAD ranked its faces and endings, and with D3 chose the arrangement, and but for magnetic metals and some other magnets set the film's thinning and inner displacements and each slab's far face, which DFT holds as they are. r²SCAN+rVV10 in our DFT code (PAW, 480 eV, dipole correction) relaxed up to 6 Å on each side of the interface, and the same atoms of each slab alone, for up to three pairs of endings. The values are those of the pair with the highest work of separation less the cost of its two cuts, which is the potential's less what the bare slabs gain in DFT. Band edges are those of the unstrained bulk crystals in HSE06, plus any spin–orbit shift from r²SCAN in VASP, lined up by the atoms' potentials in each slab's middle, and followed to the interface along any field there.", "check_against_measurements": {"summary": "The valence offsets were compared with published measurements on 103 pairs, whatever face was measured, and the conduction offsets on 40, many of them derived from measured gaps. They were 0.91 and 0.93 eV off (root mean square). Half of the valence offsets were within 0.38 eV, but 19 missed by over 1 eV, and the worst by 3.9 eV. Sorted afterwards, those with a face that is said to be made neutral by a partly filled plane, or with a warning of a field, did no better than predicting no change, and those with a gap of over 6 eV were about 1.2 eV off. The work and the dipole are unchecked. About a fifth of the library was added after this comparison: most of its magnets, ordered alloys and semimetals, every crystal of over 24 atoms, and those with Pr, Nd or a noble gas.", "properties": {"valence offset": {"bar": "missed, with a mean error in a change of 0.92 eV, against a bar of 0.35 and 1.76 for predicting no change", "least_change_taken_as_resolved": "0.95 eV"}, "conduction offset": {"bar": "missed, with a mean error in a change of 0.70 eV, against a bar of 0.35 and 1.42 for predicting no change", "least_change_taken_as_resolved": "0.95 eV"}}}, "known_limit": "Our DFT code often warns that a k-mesh, which is shifted off Γ, lacks the crystal's symmetry. For 107 bulk crystals with that warning, the HSE06 gaps were within 0.1 eV of VASP's. Its effect on the slabs is untested.", "warnings": ["Nothing tests how far the two crystals would react in time, or whether this interface could be grown. Other faces, endings or oxygen contents can give very different values."], "substrate": {"formula": "GaP", "space_group": "F-43m", "lattice_lengths_A": [5.434, 5.434, 5.434], "face": "(110)", "cells_in_the_ending": 1, "outer_planes_before_relaxing": "GaP, GaP at 1.9 Å", "on_the_relaxed_bare_face": "each element's outermost atom lies at a depth of 0.0 Å for P and 0.6 Å for Ga", "hse06_gap_eV": 2.21, "r2scan_rvv10_gap_without_spin_orbit_coupling_eV": 1.79, "spin_orbit_coupling_included": true, "bare_ionisation_energy_eV": 5.75, "bare_electron_affinity_eV": 3.53}, "film": {"formula": "TiNb3O6", "space_group": "R-3", "lattice_lengths_A": [7.904, 7.904, 14.392], "face": "(10-11)", "cells_in_the_ending": 1, "outer_planes_before_relaxing": "O, O at 0.5 Å, TiNbO at 0.9 Å, O₂ at 1.5 Å", "on_the_relaxed_bare_face": "each element's outermost atom lies at a depth of 0.0 Å for O, 0.7 Å for Nb and 1.2 Å for Ti", "note": "The lattice lengths are the unstrained crystal's, and the bare levels the strained film's.", "hse06_gap_eV": 1.35, "r2scan_rvv10_gap_without_spin_orbit_coupling_eV": 0.72, "spin_orbit_coupling_included": true, "bare_ionisation_energy_eV": 4.91, "bare_electron_affinity_eV": 3.56}, "fit": "1 cell of TiNb₃O₆(10-11) on 2 of GaP(110), with [1-10-1] along [1-1-2], in 41.8 Å² and 120 atoms; the film is strained by +2.3% and −2.8% in the plane and +0.3% along its normal", "values": {"valence_offset_eV": -0.14, "conduction_offset_eV": -1.0, "work_of_separation_J_per_m2": 0.92, "shortest_distance_across_A": 1.97, "interface_dipole_eV": -0.98, "alignment": "between types I and II, as the two valence edges are nearly level"}, "standard_errors": {}, "definitions": {"valence_offset_eV": "The film's valence edge less the substrate's.", "conduction_offset_eV": "The film's conduction edge less the substrate's.", "work_of_separation_J_per_m2": "The energy to part the interface into two relaxed slabs, with the film still strained.", "shortest_distance_across_A": "The shortest distance between an atom of the substrate and one of the film.", "interface_dipole_eV": "How far joining raises the film's levels against the substrate's, from where a common vacuum level puts them."}, "search": ["the learned potential PET-MAD, with D3's dispersion, relaxed 32 placings, and has a work of separation of 0.91 J/m² for this one", "GaP ends, before relaxing and in one cell of its face, in GaP, GaP at 1.9 Å", "TiNb₃O₆ ends, before relaxing and in one cell of its face, in O, O at 0.5 Å, TiNbO at 0.9 Å, O₂ at 1.5 Å"], "other_endings": [], "bonding": "shortest distance across 1.97 Å (O–Ga, the film's atom first); contacts within 1.17 times their covalent radii and 0.7 Å of both atoms' shortest: O–Ga 2.4 per nm² at 1.97 Å, Nb–P 2.4 per nm² at 2.72 Å", "structure": {"cell_A": [[3.843, 5.434, 0.0], [-3.843, 5.434, 0.0], [0.0, 0.0, 56.0]], "symbols": "Ga P Ga P Ga P Ga P Ga P Ga P Ga P Ga P Ga P Ga P Ga P Ga P Ga P Ga P Ga P Ga P Ga P Ga P Ga P Ga P O O Nb Ti O O O Nb Nb O O Nb Nb O O O Ti Nb O O O O Nb Ti O O O Nb Nb O O Nb Nb O O O Ti Nb O O O O Nb Ti O O O Nb Nb O O Nb Nb O O O Ti Nb O O O O Nb Ti O O O Nb Nb O O Nb Nb O O O Ti Nb O O", "substrate_atoms": 40, "positions_from_the_learned_potential_A": [[-1.93, 7.77, 7.12], [-0.01, 1.2, 6.52], [-0.0, 0.0, 8.56], [1.92, 4.08, 8.65], [-1.92, 8.14, 10.58], [-0.0, 1.34, 10.54], [0.0, 0.0, 12.48], [1.92, 4.08, 12.48], [1.92, 2.72, 14.4], [-0.0, 1.36, 14.4], [0.0, 0.0, 16.32], [1.92, 4.08, 16.32], [1.92, 2.72, 18.24], [-0.0, 1.36, 18.24], [-0.01, 0.02, 20.18], [1.93, 4.06, 20.16], [-1.88, 8.16, 22.11], [-0.01, 1.41, 22.09], [3.68, 5.44, 23.97], [1.98, 3.86, 24.14], [1.92, 7.77, 7.12], [-0.01, 6.64, 6.52], [-0.0, 5.44, 8.56], [-1.92, 4.08, 8.65], [1.92, 8.14, 10.58], [-0.0, 6.77, 10.54], [0.0, 5.43, 12.48], [-1.92, 4.08, 12.48], [-1.92, 2.72, 14.4], [-0.0, 6.79, 14.4], [0.0, 5.43, 16.32], [-1.92, 4.08, 16.32], [-1.92, 2.72, 18.24], [-0.0, 6.79, 18.24], [0.01, 5.41, 20.13], [-1.93, 4.08, 20.15], [1.9, 8.17, 22.09], [0.02, 6.77, 22.07], [0.07, 5.0, 23.59], [-2.02, 4.06, 24.05], [-1.05, 7.08, 49.48], [-1.62, 4.07, 49.05], [-0.13, 5.55, 48.73], [-0.89, 2.47, 48.3], [1.58, 6.67, 48.49], [0.78, 3.71, 48.13], [0.4, 1.07, 47.97], [-1.67, 7.55, 47.71], [-2.4, 4.88, 47.25], [-0.18, 8.81, 47.1], [-1.38, 3.04, 46.58], [0.81, 6.99, 46.51], [0.17, 4.37, 46.14], [1.92, 5.41, 45.83], [1.54, 2.71, 45.64], [-3.1, 5.12, 45.3], [-0.8, 9.49, 45.17], [-1.49, 6.33, 45.07], [0.14, 7.67, 44.69], [-0.45, 4.68, 44.23], [2.68, 4.16, 43.34], [-1.74, 6.61, 42.87], [-0.13, 7.96, 42.51], [-0.8, 4.77, 42.39], [-2.33, 3.71, 42.29], [0.71, 6.15, 41.93], [0.36, 3.44, 41.74], [2.12, 4.52, 41.41], [-2.43, 7.27, 41.03], [-0.21, 0.37, 40.89], [-1.4, 5.46, 40.48], [0.81, 9.43, 40.33], [0.11, 6.75, 39.96], [1.87, 7.83, 39.63], [1.52, 5.12, 39.43], [0.71, 2.13, 39.07], [3.03, 6.5, 38.98], [-1.49, 8.74, 38.85], [0.13, 10.1, 38.5], [-0.45, 7.11, 38.02], [2.68, 6.59, 37.14], [2.1, 3.6, 36.67], [-0.13, 10.39, 36.31], [-0.8, 7.2, 36.19], [-2.33, 6.13, 36.09], [0.71, 8.57, 35.73], [0.36, 5.87, 35.53], [2.12, 6.95, 35.21], [1.42, 4.26, 34.83], [-0.21, 2.8, 34.69], [-1.4, 7.88, 34.28], [-3.03, 6.43, 34.13], [0.11, 9.18, 33.75], [-1.98, 4.82, 33.43], [1.52, 7.55, 33.23], [0.71, 4.56, 32.87], [-0.82, 3.49, 32.77], [2.35, 5.74, 32.65], [0.13, 1.66, 32.29], [-0.45, 9.53, 31.82], [-1.16, 3.58, 30.94], [2.1, 6.03, 30.47], [-0.12, 1.94, 30.11], [-0.81, 9.64, 29.99], [1.49, 3.15, 29.9], [-3.14, 5.56, 29.52], [0.32, 8.29, 29.32], [-1.77, 3.9, 29.02], [1.44, 6.7, 28.62], [-0.22, 5.26, 28.63], [2.43, 4.89, 28.07], [0.81, 3.39, 27.93], [0.09, 0.74, 27.5], [-1.98, 7.22, 27.25], [-2.36, 4.54, 27.09], [0.7, 7.0, 26.61], [-0.72, 5.85, 26.9], [-1.47, 2.75, 26.37], [0.05, 4.19, 26.24], [-0.44, 1.12, 25.57]], "relaxed_positions_A": [[-1.93, 7.77, 7.12], [-0.01, 1.2, 6.52], [-0.0, 0.0, 8.56], [1.92, 4.08, 8.65], [-1.92, 8.14, 10.58], [-0.0, 1.34, 10.54], [0.0, 0.0, 12.48], [1.92, 4.08, 12.48], [1.92, 2.72, 14.4], [0.0, 1.36, 14.4], [0.0, 0.0, 16.32], [1.92, 4.08, 16.32], [1.92, 2.72, 18.24], [0.0, 1.36, 18.24], [-0.01, 0.03, 20.19], [1.94, 4.06, 20.16], [-1.89, 8.17, 22.12], [-0.0, 1.41, 22.11], [3.69, 5.43, 23.98], [1.98, 3.87, 24.15], [1.92, 7.77, 7.12], [-0.01, 6.64, 6.52], [-0.0, 5.44, 8.56], [-1.92, 4.08, 8.65], [1.92, 8.14, 10.58], [-0.0, 6.77, 10.54], [0.0, 5.43, 12.48], [-1.92, 4.08, 12.48], [-1.92, 2.72, 14.4], [0.0, 6.79, 14.4], [0.0, 5.43, 16.32], [-1.92, 4.08, 16.32], [-1.92, 2.72, 18.24], [0.0, 6.79, 18.24], [0.02, 5.42, 20.14], [-1.93, 4.1, 20.16], [1.92, 8.19, 22.1], [0.03, 6.79, 22.08], [0.09, 5.03, 23.6], [-1.99, 4.08, 24.08], [-1.07, 7.04, 49.49], [-1.65, 4.04, 49.05], [-0.16, 5.51, 48.73], [-0.92, 2.43, 48.3], [1.55, 6.64, 48.5], [0.75, 3.67, 48.14], [0.37, 1.03, 47.98], [-1.7, 7.51, 47.72], [-2.43, 4.85, 47.26], [-0.2, 8.78, 47.11], [-1.41, 3.0, 46.59], [0.78, 6.96, 46.52], [0.15, 4.34, 46.15], [1.89, 5.38, 45.83], [1.52, 2.68, 45.65], [-3.13, 5.09, 45.31], [-0.83, 9.45, 45.18], [-1.51, 6.29, 45.08], [0.11, 7.63, 44.7], [-0.48, 4.64, 44.23], [2.65, 4.13, 43.35], [-1.77, 6.57, 42.88], [-0.16, 7.92, 42.52], [-0.83, 4.73, 42.4], [-2.35, 3.67, 42.3], [0.68, 6.11, 41.94], [0.33, 3.41, 41.74], [2.09, 4.49, 41.42], [-2.45, 7.24, 41.04], [-0.24, 0.34, 40.9], [-1.43, 5.42, 40.49], [0.79, 9.4, 40.34], [0.09, 6.71, 39.96], [1.84, 7.8, 39.64], [1.5, 5.09, 39.44], [0.68, 2.1, 39.08], [3.0, 6.46, 38.98], [-1.52, 8.71, 38.86], [0.11, 10.06, 38.5], [-0.48, 7.07, 38.03], [2.65, 6.56, 37.15], [2.08, 3.56, 36.68], [-0.16, 10.35, 36.32], [-0.83, 7.16, 36.2], [-2.35, 6.1, 36.1], [0.68, 8.54, 35.74], [0.33, 5.83, 35.54], [2.09, 6.91, 35.22], [1.39, 4.23, 34.84], [-0.24, 2.77, 34.7], [-1.43, 7.85, 34.28], [-3.06, 6.39, 34.14], [0.09, 9.14, 33.76], [-2.0, 4.79, 33.44], [1.5, 7.51, 33.24], [0.68, 4.52, 32.88], [-0.84, 3.45, 32.78], [2.33, 5.7, 32.66], [0.11, 1.62, 32.3], [-0.48, 9.5, 31.83], [-1.19, 3.55, 30.94], [2.07, 5.99, 30.48], [-0.15, 1.89, 30.12], [-0.83, 9.59, 30.0], [1.47, 3.1, 29.93], [-3.16, 5.52, 29.55], [0.31, 8.24, 29.33], [-1.8, 3.87, 29.03], [1.41, 6.65, 28.63], [-0.26, 5.23, 28.62], [2.42, 4.84, 28.09], [0.8, 3.35, 27.96], [0.08, 0.7, 27.52], [-1.99, 7.19, 27.27], [-2.36, 4.51, 27.12], [0.7, 6.97, 26.62], [-0.74, 5.83, 26.88], [-1.48, 2.72, 26.39], [0.04, 4.16, 26.27], [-0.44, 1.09, 25.6]], "largest_force_eV_per_A": 0.051}, "run_times": ["structure search with the learned potential PET-MAD and D3 (120 atoms): 290 s on 16 vCPUs (Intel Xeon).", "r²SCAN+rVV10 potentials and edges of a bulk crystal in our DFT code, 2 runs (2 to 20 atoms): 3 to 7 s each on 16 vCPUs (AMD EPYC).", "HSE06 band edges of a bulk crystal in our DFT code (2 atoms): 8 s on 16 vCPUs (Intel Xeon).", "HSE06 band edges of a bulk crystal in our DFT code (20 atoms): 40 s on 60 vCPUs (AMD EPYC).", "r²SCAN+rVV10 relaxation of a slab in our DFT code, 3 runs (40 to 120 atoms): 43 to 589 s each on 16 vCPUs (AMD EPYC).", "r²SCAN+rVV10 single point of a slab in our DFT code, 3 runs (40 to 120 atoms): 33 to 114 s each on 16 vCPUs (AMD EPYC, Intel Xeon)."]}